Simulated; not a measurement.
{"material": "P4/mmm MnPt(101) on Ibam SiSe₂(100)", "family": "metals on semiconductors and insulators", "design": {"substrate": "SiSe2", "film": "MnPt", "fit": 1}, "method": "One abrupt interface between two stoichiometric slabs in vacuum, at 0 K, with the film strained to the substrate. Indices are on the axes of each space group's standard setting. Each crystal was relaxed beforehand in r²SCAN+rVV10 in VASP. The learned potential PET-MAD ranked its faces and endings, and with D3 chose the arrangement, and but for magnetic metals and some other magnets set the film's thinning and inner displacements and each slab's far face, which DFT holds as they are. r²SCAN+rVV10 in our DFT code (PAW, 480 eV, dipole correction) relaxed up to 6 Å on each side of the interface, and the same atoms of each slab alone, for up to three pairs of endings. The values are those of the pair with the highest work of separation less the cost of its two cuts, which is the potential's less what the bare slabs gain in DFT. Band edges are those of the unstrained bulk crystals in HSE06, plus any spin–orbit shift from r²SCAN in VASP, lined up by the atoms' potentials in each slab's middle, and followed to the interface along any field there.", "check_against_measurements": {"summary": "The barriers were compared with published measurements on 249 pairs, whatever face was measured and with a pair's two barriers related by its measured gap, and were 0.45 eV off for electrons and 0.53 for holes (root mean square), with the largest misses on wide gaps. Their differences between two substrates under one metal beat predicting none, though for electrons only narrowly without the gaps of over 5 eV, but those between two metals on one substrate didn't: they were 0.44 eV off against 0.38, though 70% of those measured at 0.2 eV or more had the right sign. The works were compared with those of 62 pairs, mostly from liquid drops on ceramics or glass and then raised by 28% (the median by which the solid metals' calculated surface energies exceed their liquids' measured surface tensions), and were 0.76 J/m² too high on average, most of all on nitrides, SiC and diamond, and their differences were worse than predicting none (1.04 against 0.54 J/m²). The dipole is unchecked. Where two metals' barriers were calculated to differ by 0.65 eV or more, the measured difference was typically a third of that, so a ranking of metals is the calculation's, and may not hold in real contacts. The 25 electron barriers that were calculated at 0.6 eV or less, with 1.5 eV or more for holes, were 0.5 eV too low on average. About a fifth of the library was added after this comparison: most of its magnets, ordered alloys and semimetals, every crystal of over 24 atoms, and those with Pr, Nd or a noble gas. Eleven electron barriers with those metals, seven of them Cr's, were then 0.77 eV off, or 0.43 without Cr on BN, which was 2.2 eV too low. Three more were stopped unfinished.", "properties": {"electron barrier": {"bar": "missed, with an error in a change of substrate of 0.63 eV, against a bar of 0.40 and 1.31 for predicting no change", "least_change_taken_as_resolved": "0.65 eV"}, "hole barrier": {"bar": "missed, with an error in a change of substrate of 0.80 eV, against a bar of 0.40 and 1.71 for predicting no change", "least_change_taken_as_resolved": "0.8 eV"}}, "failed": {"a barrier's change between two metals on one substrate": "an error of 0.44 eV, against a bar of 0.40 and 0.38 for predicting no change", "work of separation": "an error in a change of 1.04 J/m², against a bar of 0.45 and 0.54 for predicting no change"}}, "known_limit": "Against measurements of liquid metals on crystals with a gap, this method's works of separation did worse than predicting no change. They are those of ideal, clean faces, and can be many times the measured ones, above all on diamond, SiC and nitrides. Our DFT code often warns that a k-mesh, which is shifted off Γ, lacks the crystal's symmetry. For 107 bulk crystals with that warning, the HSE06 gaps were within 0.1 eV of VASP's. Its effect on the slabs is untested.", "warnings": ["r²SCAN often makes a magnetic metal's moments too large, as it may MnPt's.", "Nothing tests how far the two crystals would react in time, or whether this interface could be grown. Other faces, endings or oxygen contents can give very different values."], "caution": "Some of these results are doubtful; see the notes after them.", "substrate": {"formula": "SiSe2", "space_group": "Ibam", "lattice_lengths_A": [6.008, 9.642, 5.851], "face": "(100)", "cells_in_the_ending": 1, "outer_planes_before_relaxing": "Se₂, Si₂ at 1.3 Å, Se₂ at 2.6 Å", "on_the_relaxed_bare_face": "each element's outermost atom lies at a depth of 0.0 Å for Se and 1.3 Å for Si", "hse06_gap_eV": 2.66, "r2scan_rvv10_gap_without_spin_orbit_coupling_eV": 2.04, "spin_orbit_coupling_included": true, "bare_ionisation_energy_eV": 6.21, "bare_electron_affinity_eV": 3.55}, "film": {"formula": "MnPt", "space_group": "P4/mmm", "lattice_lengths_A": [2.826, 2.826, 3.649], "face": "(101)", "cells_in_the_ending": 1, "outer_planes_before_relaxing": "Mn₂Pt₂, Mn₂Pt₂ at 2.2 Å", "on_the_relaxed_bare_face": "each element's outermost atom lies at a depth of 0.0 Å for Mn and 0.1 Å for Pt", "note": "The lattice lengths are the unstrained crystal's, and the bare levels the strained film's.", "bare_work_function_eV": 4.86}, "fit": "2 cells of MnPt(101) on 1 of SiSe₂(100), with [010] along [001], in 56.4 Å² and 84 atoms; the film is strained by +4.5% and +3.5% in the plane and −4.4% along its normal", "values": {"electron_barrier_eV": 1.17, "hole_barrier_eV": 1.49, "work_of_separation_J_per_m2": 1.23, "shortest_distance_across_A": 2.33, "interface_dipole_eV": 0.14}, "standard_errors": {}, "definitions": {"electron_barrier_eV": "The substrate's conduction edge less the Fermi level.", "hole_barrier_eV": "The Fermi level less the substrate's valence edge.", "work_of_separation_J_per_m2": "The energy to part the interface into two relaxed slabs, with the film still strained.", "shortest_distance_across_A": "The shortest distance between an atom of the substrate and one of the film.", "interface_dipole_eV": "How far joining raises the film's levels against the substrate's, from where a common vacuum level puts them."}, "search": ["the learned potential PET-MAD, with D3's dispersion, relaxed 32 placings, and has a work of separation of 2.09 J/m² for this one", "SiSe₂ ends, before relaxing and in one cell of its face, in Se₂, Si₂ at 1.3 Å, Se₂ at 2.6 Å", "MnPt ends, before relaxing and in one cell of its face, in Mn₂Pt₂, Mn₂Pt₂ at 2.2 Å", "MnPt's (101) is (111) on the fcc-like axes that are often used for it", "the potential has no spin, and was given V in place of Mn", "in the search, magnetic MnPt kept its bulk's structure throughout"], "other_endings": [], "bonding": "shortest distance across 2.33 Å (Pt–Si, the film's atom first); contacts within 1.17 times their covalent radii and 0.7 Å of both atoms' shortest: Pt–Si 3.5 per nm² at 2.33–2.39 Å, Mn–Si 5.3 per nm² at 2.45–2.67 Å, Mn–Se 10.6 per nm² at 2.45–2.78 Å, Pt–Se 5.3 per nm² at 2.48–2.76 Å", "magnetism": ["bulk MnPt is antiferromagnetic, with 4.0 µB on Mn, which came lowest from 6 collinear starts in VASP's r²SCAN before it was relaxed, by 72 meV for each magnetic atom; longer and non-collinear orders weren't tried, and the real crystal's may differ", "in our DFT code's spheres, which differ from VASP's, its magnetic atoms nearest the interface have 3.7 to 4.1 µB on Mn, against 4.3 µB on Mn at the bare face; inside the slab they have 4.1 µB on Mn", "MnPt's cells are counted as magnetic ones, and its slab's moments needn't cancel", "with spins started as in the bulk, the joined cell has −0.1 µB, and its parts 0.0"], "moments_of_the_structures_atoms_bohr_magnetons": [-0.0, -0.0, -0.0, -0.0, 0.0, 0.0, 0.0, -0.0, -0.0, -0.0, 0.0, 0.0, 0.0, -0.0, 0.0, -0.0, 0.0, -0.0, -0.0, 0.0, -0.0, 0.0, -0.0, 0.0, -0.0, 0.0, 0.0, -0.0, 0.0, -0.0, 0.01, -0.0, -0.0, -0.01, 0.0, -0.0, 4.23, 0.0, -4.22, 0.0, 4.07, 0.0, -4.07, 0.0, 4.07, 0.0, -4.07, 0.0, 4.11, -0.0, -4.09, -0.0, 4.04, 0.01, -4.02, 0.01, 3.73, 0.0, -4.08, -0.02, 4.23, 0.0, -4.23, -0.0, 4.07, -0.0, -4.07, -0.0, 4.07, -0.0, -4.07, 0.0, 4.09, 0.0, -4.11, 0.0, 4.02, 0.01, -4.06, 0.01, 4.09, -0.0, -3.79, 0.01], "structure": {"cell_A": [[5.851, 0.0, 0.0], [0.0, 9.642, 0.0], [0.0, 0.0, 43.2]], "symbols": "Se Se Si Si Se Se Se Se Si Si Se Se Se Se Si Si Se Se Se Se Si Si Se Se Se Se Si Si Se Se Se Se Si Si Se Se Mn Pt Mn Pt Mn Pt Mn Pt Mn Pt Mn Pt Mn Pt Mn Pt Mn Pt Mn Pt Mn Pt Mn Pt Mn Pt Mn Pt Mn Pt Mn Pt Mn Pt Mn Pt Mn Pt Mn Pt Mn Pt Mn Pt Mn Pt Mn Pt", "substrate_atoms": 36, "positions_from_the_learned_potential_A": [[0.01, 3.61, 6.74], [2.93, 6.03, 6.76], [4.4, 4.81, 8.01], [1.47, 4.81, 8.02], [0.01, 6.03, 9.27], [2.94, 3.58, 9.26], [2.92, 8.45, 9.81], [5.85, 1.19, 9.81], [1.46, 0.0, 11.1], [4.39, 9.64, 11.1], [2.93, 1.2, 12.37], [0.0, 8.45, 12.37], [0.0, 3.62, 12.81], [2.93, 6.02, 12.81], [4.39, 4.82, 14.09], [1.46, 4.82, 14.09], [0.0, 6.02, 15.38], [2.93, 3.62, 15.38], [2.93, 8.45, 15.81], [0.0, 1.2, 15.81], [1.46, 0.0, 17.1], [4.39, 0.0, 17.1], [2.93, 1.2, 18.38], [0.0, 8.45, 18.38], [0.0, 3.62, 18.82], [2.93, 6.02, 18.82], [4.39, 4.82, 20.08], [1.47, 4.81, 20.08], [0.0, 6.01, 21.37], [2.93, 3.62, 21.36], [5.53, 9.31, 22.1], [2.73, 1.44, 23.85], [5.13, 1.09, 23.83], [5.69, 8.01, 24.02], [5.8, 3.28, 23.75], [2.76, 6.47, 23.97], [1.29, 3.02, 36.46], [5.68, 0.61, 36.46], [1.29, 7.84, 36.46], [2.75, 0.61, 36.46], [1.29, 0.0, 34.32], [2.75, 2.41, 34.32], [1.29, 4.82, 34.32], [5.68, 2.41, 34.32], [1.29, 6.63, 32.19], [5.68, 4.22, 32.19], [1.29, 1.81, 32.19], [2.75, 4.22, 32.19], [1.29, 3.62, 30.05], [5.68, 1.21, 30.05], [1.29, 8.44, 30.05], [2.75, 1.21, 30.05], [1.29, 0.6, 27.91], [2.75, 3.01, 27.91], [1.29, 5.42, 27.91], [5.68, 3.01, 27.91], [1.29, 7.23, 25.78], [5.68, 4.82, 25.78], [1.29, 2.41, 25.78], [5.68, 9.64, 25.78], [4.21, 7.84, 36.46], [2.75, 5.43, 36.46], [4.21, 3.02, 36.46], [5.68, 5.43, 36.46], [4.21, 4.82, 34.32], [5.68, 7.23, 34.32], [4.21, 0.0, 34.32], [2.75, 7.23, 34.32], [4.21, 1.81, 32.19], [2.75, 9.04, 32.19], [4.21, 6.63, 32.19], [5.68, 9.04, 32.19], [4.21, 8.44, 30.05], [2.75, 6.03, 30.05], [4.21, 3.62, 30.05], [5.68, 6.03, 30.05], [4.21, 5.42, 27.91], [5.68, 7.83, 27.91], [4.21, 0.6, 27.91], [2.75, 7.83, 27.91], [4.21, 2.41, 25.78], [2.75, 9.64, 25.78], [4.21, 7.23, 25.78], [2.75, 4.82, 25.78]], "relaxed_positions_A": [[0.01, 3.61, 6.74], [2.93, 6.03, 6.76], [4.4, 4.81, 8.01], [1.47, 4.81, 8.02], [0.01, 6.03, 9.27], [2.94, 3.58, 9.26], [2.92, 8.45, 9.81], [5.85, 1.19, 9.81], [1.46, 0.0, 11.1], [4.39, 9.64, 11.1], [2.93, 1.2, 12.37], [0.0, 8.45, 12.37], [0.0, 3.62, 12.81], [2.93, 6.02, 12.81], [4.39, 4.82, 14.09], [1.46, 4.82, 14.09], [0.0, 6.02, 15.38], [2.93, 3.62, 15.38], [2.93, 8.45, 15.81], [0.0, 1.2, 15.81], [1.46, 0.0, 17.1], [4.39, 0.0, 17.1], [2.93, 1.2, 18.38], [0.0, 8.45, 18.38], [0.0, 3.62, 18.82], [2.93, 6.02, 18.82], [4.39, 4.82, 20.09], [1.47, 4.81, 20.09], [0.01, 6.05, 21.33], [2.93, 3.62, 21.37], [5.67, 9.38, 22.16], [2.81, 1.31, 23.9], [5.12, 1.16, 23.87], [5.73, 8.16, 24.08], [5.8, 3.35, 23.75], [2.72, 6.5, 24.08], [1.25, 3.06, 36.72], [5.63, 0.65, 36.72], [1.25, 7.88, 36.72], [2.71, 0.65, 36.72], [1.25, 0.04, 34.58], [2.71, 2.45, 34.58], [1.25, 4.86, 34.58], [5.63, 2.45, 34.58], [1.25, 6.67, 32.44], [5.63, 4.26, 32.44], [1.25, 1.85, 32.44], [2.71, 4.26, 32.44], [1.24, 3.66, 30.26], [5.63, 1.24, 30.27], [1.25, 8.48, 30.27], [2.7, 1.25, 30.26], [1.24, 0.65, 28.08], [2.69, 3.05, 28.07], [1.23, 5.48, 28.1], [5.64, 2.99, 28.07], [1.27, 7.28, 25.9], [5.63, 4.94, 26.0], [1.27, 2.54, 25.8], [5.6, 9.72, 25.89], [4.17, 7.88, 36.72], [2.71, 5.47, 36.72], [4.17, 3.06, 36.72], [5.63, 5.47, 36.72], [4.17, 4.86, 34.58], [5.63, 7.27, 34.58], [4.17, 0.04, 34.58], [2.71, 7.27, 34.58], [4.17, 1.85, 32.44], [2.71, 9.08, 32.44], [4.17, 6.67, 32.44], [5.63, 9.08, 32.44], [4.17, 8.48, 30.27], [2.71, 6.07, 30.26], [4.17, 3.65, 30.25], [5.63, 6.07, 30.28], [4.18, 5.47, 28.09], [5.64, 7.89, 28.09], [4.16, 0.66, 28.09], [2.72, 7.88, 28.1], [4.14, 2.64, 25.86], [2.7, 9.63, 26.0], [4.2, 7.27, 25.88], [2.7, 4.88, 26.0]], "largest_force_eV_per_A": 0.072}, "notes_on_the_results": {"warnings": ["The joined cell has rearranged, moving an atom of Si in SiSe₂ by 4.8 Å, and another search could end elsewhere.", "The crystals have begun to react or mix, and the values include that. These atoms have lost at least half of their shortest bonds to their own crystal, and are bonded to the other: 1 Se of SiSe₂ (from Si to Pt), 1 Si of SiSe₂ (from Se to Pt) and 2 Se of SiSe₂ (from Si to Mn)."]}, "run_times": ["structure search with the learned potential PET-MAD and D3 (84 atoms): 145 s on 16 vCPUs (Intel Xeon).", "r²SCAN+rVV10 potentials and edges of a bulk crystal in our DFT code (6 atoms): 6 s on 16 vCPUs (AMD EPYC).", "HSE06 band edges of a bulk crystal in our DFT code (6 atoms): 11 s on 16 vCPUs (AMD EPYC).", "r²SCAN+rVV10 relaxation of a slab in our DFT code, 3 runs (36 to 84 atoms): 35 to 3,230 s each on 16 vCPUs (Intel Xeon).", "r²SCAN+rVV10 single point of a slab in our DFT code (84 atoms): 166 s on 60 vCPUs (Intel Xeon).", "r²SCAN+rVV10 single point of a slab in our DFT code, 2 runs (36 to 48 atoms): 51 to 178 s each on 16 vCPUs (Intel Xeon)."]}